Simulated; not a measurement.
{"formula": "Rb2Se3O7", "space_group": "P-1", "property": "orbital make-up of the electronic states", "method": {"name": "r²SCAN, with Löwdin's projections of the states", "program": "our DFT code", "known_error": "In our tests on 61 crystals, our DFT code and VASP agreed within 0.05 eV on a centre and 1 point on a share nine times in ten, but another choice of orbitals often changes a share by 10 to 60% of itself, and typically moves a centre by 0.1 eV, or by 0.3 for an early metal's d and 0.7 for a metal's p."}, "notes": ["Our DFT code projects the states on free atoms' orbitals, made orthogonal by Löwdin's method, and our own script averages over energy, so counts and shares are approximate.", "A shell's centre is the mean energy of the middle 80% of its filled states, over all its element's atoms, and its marks are the means around their 10% and 90% points. Its count includes its share of the bonds, so a formally empty shell has one too.", "What a shell has below the lowest energy that is counted, as in the 2s bands of N, O and F, is left out, so its count can be short.", "Energies are from the valence-band top, and states are counted down to −12 eV, or −17 for Rb 4p. A shell may have gaps between its marks, so its centre is a mean and needn't be a level. Weight in a distant band can pull a mark far out, and the centre too.", "The shares of the highest filled and the lowest empty state are means over any states that are degenerate with them. Those within 0.3 eV can differ, since a flatter band nearby can outweigh that state.", "The rest of the states lies in shells that aren't named, such as most elements' outer s, or in no orbital, as between the atoms. Most metals' empty p shells aren't projected on, so their neighbours' counts and shares take in part of that weight.", "These states are calculated without spin–orbit coupling, which would split Rb 4p and Se 4p.", "The remaining notes are on the crystal's structure and ground state.", "The gap in r²SCAN is typically 20 to 30% too narrow, by our tests."], "values": {"filled_shells": {"Rb 4p": {"electrons_per_atom": 6.0, "centre_eV": -8.8, "lower_mark_eV": -9.0, "upper_mark_eV": -8.6}, "Se 4p": {"electrons_per_atom": 2.2, "centre_eV": -4.54, "lower_mark_eV": -7.5, "upper_mark_eV": -1.5}, "O 2p": {"electrons_per_atom": 4.9, "centre_eV": -2.33, "lower_mark_eV": -6.2, "upper_mark_eV": -0.5}}, "shares_within_0.3_eV_of_the_valence_band_top_percent": {"O 2p": 78, "Se 4p": 10, "the rest": 12}, "shares_within_0.3_eV_of_the_conduction_band_bottom_percent": {"Se 4p": 53, "O 2p": 31, "the rest": 16}, "shares_of_the_highest_filled_state_percent": {"O 2p": 75, "Se 4p": 12, "the rest": 13}, "shares_of_the_lowest_empty_state_percent": {"Se 4p": 49, "O 2p": 30, "the rest": 21}}, "structure": {"cell": {"a": 6.564, "b": 6.989, "c": 11.144, "alpha": 76.95, "beta": 74.26, "gamma": 72.25}, "sites": [["Rb", "2i", 0.0484, 0.3423, 0.3364], ["Rb", "2i", 0.3009, 0.385, 0.9356], ["Se", "2i", 0.1145, 0.8581, 0.2088], ["Se", "2i", 0.3761, 0.9409, 0.8189], ["Se", "2i", 0.4593, 0.2549, 0.5592], ["O", "2i", 0.05, 0.7066, 0.1385], ["O", "2i", 0.1331, 0.9043, 0.7942], ["O", "2i", 0.1997, 0.2906, 0.5574], ["O", "2i", 0.2959, 0.9628, 0.1028], ["O", "2i", 0.4566, 0.4003, 0.6585], ["O", "2i", 0.4808, 0.0108, 0.3412], ["O", "2i", 0.4884, 0.296, 0.1501]], "relaxed_in": "r²SCAN", "starting_structure": "a guess, made by putting other elements into another crystal's structure, and relaxing or resizing it with learned potentials"}, "ground_state": {"method": "r²SCAN", "program": "our DFT code", "energy_above_hull_meV_per_atom": 0, "magnetic_order": "none"}, "notes_on_the_results": {"notes": ["The highest energy at which Rb 4p holds most of the states is −8.58 eV, and the next band begins 2.20 eV above that."]}, "run_times": {"this_property": ["Our DFT code, r²SCAN single point with density of states (24 atoms, 48 k-points, 486-point k-mesh for the density of states): 3.4 min on 16 vCPUs (Intel Xeon)."]}}